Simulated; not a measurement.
{"formula": "Fr5KH6", "space_group": "C2/m", "property": "band gap", "method": {"name": "HSE06, without phonons or spin–orbit coupling, but for the values that name the coupling", "program": "dft", "known_error": "In our tests on 150 semiconductors to which it gave 1 to 4 eV, HSE06 missed the measured gap by 0.3 eV on average, and was up to about 1 eV too narrow in ionic ones."}, "notes": ["The change that spin–orbit coupling makes to the gap is from HSE06 made self-consistent with it.", "Coordinates of k are in the reciprocal axes of the conventional cell.", "The remaining notes are on the crystal's structure and ground state.", "Nearly all the compounds of Fr from which the hull is built are copies of like elements' compounds, so a missing competing phase is likelier than usual."], "values": {"band_gap_eV": 2.87, "gap_type": "indirect, but nearly direct", "valence_top_at": "zone-boundary point k = (0, 1, 0)", "conduction_bottom_at": "Γ", "least_direct_gap_eV": 2.89, "least_direct_gap_at": "Γ", "band_gap_with_spin_orbit_eV": 2.83, "least_direct_gap_with_spin_orbit_eV": 2.85}, "structure": {"cell": {"a": 7.706, "b": 13.326, "c": 7.683, "beta": 109.56}, "sites": [["Fr", "2a", 0, 0, 0], ["Fr", "4g", 0, 0.3301, 0], ["Fr", "4h", 0, 0.1664, 0.5], ["K", "2d", 0, 0.5, 0.5], ["H", "4i", 0.2709, 0, 0.7418], ["H", "8j", 0.2327, 0.3455, 0.7354]], "relaxed_in": "r²SCAN+rVV10", "starting_structure": "a guess, made by putting other elements into another crystal's structure, with its cell estimated from like compounds, by learned potentials and a fit to DFT's volumes"}, "ground_state": {"method": "r²SCAN+rVV10", "program": "dft", "energy_above_hull_meV_per_atom": 13, "band_gap_eV": 2.27, "band_gap_with_spin_orbit_eV": 2.25, "magnetic_order": "none"}, "run_times": {"this_property": ["HSE06 single point with band energies (12 atoms, 3×3×3 k-mesh, bands at 3 k-points): 29 s on 16 vCPUs (Intel Xeon).", "HSE06 single point (12 atoms, 12 k-points): 14 s on 16 vCPUs (Intel Xeon).", "HSE06+SOC single point (12 atoms, 12 k-points): 5.8 min on 32 vCPUs (Intel Xeon).", "Together these used 3.3 vCPU-hours."]}}